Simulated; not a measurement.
{"material": "P6₃/mmc Cd(0001) on Fd-3m C(111)", "family": "metals on semiconductors and insulators", "design": {"substrate": "C", "film": "Cd", "fit": 1}, "method": "One abrupt interface between two stoichiometric slabs in vacuum, at 0 K, with the film strained to the substrate. Indices are on the axes of each space group's standard setting. Each crystal was relaxed beforehand in r²SCAN+rVV10 in VASP. The learned potential PET-MAD ranked its faces and endings, and with D3 chose the arrangement, and but for magnetic metals and some other magnets set the film's thinning and inner displacements and each slab's far face, which DFT holds as they are. r²SCAN+rVV10 in our DFT code (PAW, 480 eV, dipole correction) relaxed up to 6 Å on each side of the interface, and the same atoms of each slab alone, for up to three pairs of endings. The values are those of the pair with the highest work of separation less the cost of its two cuts, which is the potential's less what the bare slabs gain in DFT. Band edges are those of the unstrained bulk crystals in HSE06, plus any spin–orbit shift from r²SCAN in VASP, lined up by the atoms' potentials in each slab's middle, and followed to the interface along any field there.", "check_against_measurements": {"summary": "The barriers were compared with published measurements on 249 pairs, whatever face was measured and with a pair's two barriers related by its measured gap, and were 0.45 eV off for electrons and 0.53 for holes (root mean square), with the largest misses on wide gaps. Their differences between two substrates under one metal beat predicting none, though for electrons only narrowly without the gaps of over 5 eV, but those between two metals on one substrate didn't: they were 0.44 eV off against 0.38, though 70% of those measured at 0.2 eV or more had the right sign. The works were compared with those of 62 pairs, mostly from liquid drops on ceramics or glass and then raised by 28% (the median by which the solid metals' calculated surface energies exceed their liquids' measured surface tensions), and were 0.76 J/m² too high on average, most of all on nitrides, SiC and diamond, and their differences were worse than predicting none (1.04 against 0.54 J/m²). The dipole is unchecked. Where two metals' barriers were calculated to differ by 0.65 eV or more, the measured difference was typically a third of that, so a ranking of metals is the calculation's, and may not hold in real contacts. The 25 electron barriers that were calculated at 0.6 eV or less, with 1.5 eV or more for holes, were 0.5 eV too low on average. About a fifth of the library was added after this comparison: most of its magnets, ordered alloys and semimetals, every crystal of over 24 atoms, and those with Pr, Nd or a noble gas. Eleven electron barriers with those metals, seven of them Cr's, were then 0.77 eV off, or 0.43 without Cr on BN, which was 2.2 eV too low. Three more were stopped unfinished.", "properties": {"electron barrier": {"bar": "missed, with an error in a change of substrate of 0.63 eV, against a bar of 0.40 and 1.31 for predicting no change", "least_change_taken_as_resolved": "0.65 eV"}, "hole barrier": {"bar": "missed, with an error in a change of substrate of 0.80 eV, against a bar of 0.40 and 1.71 for predicting no change", "least_change_taken_as_resolved": "0.8 eV"}}, "failed": {"a barrier's change between two metals on one substrate": "an error of 0.44 eV, against a bar of 0.40 and 0.38 for predicting no change", "work of separation": "an error in a change of 1.04 J/m², against a bar of 0.45 and 0.54 for predicting no change"}}, "warnings": ["Nothing tests whether the two crystals would react, or whether this interface could be grown. Other faces, endings or oxygen contents can give very different values."], "caution": "Some of these results are doubtful; see the notes after them.", "substrate": {"formula": "C", "space_group": "Fd-3m", "lattice_lengths_A": [3.559, 3.559, 3.559], "face": "(111)", "cells_in_the_ending": 1, "outer_planes_before_relaxing": "C, C at 0.5 Å, C at 2.1 Å, C at 2.6 Å", "hse06_gap_eV": 5.3, "r2scan_rvv10_gap_without_spin_orbit_coupling_eV": 4.34, "spin_orbit_coupling_included": false, "bare_ionisation_energy_eV": 6.29, "bare_electron_affinity_eV": 0.98}, "film": {"formula": "Cd", "space_group": "P6_3/mmc", "lattice_lengths_A": [2.981, 2.981, 5.549], "face": "(0001)", "cells_in_the_ending": 1, "outer_planes_before_relaxing": "Cd, Cd at 2.8 Å", "note": "The lattice lengths are the unstrained crystal's, and the bare levels the strained film's.", "bare_work_function_eV": 3.9}, "fit": "3 cells of Cd(0001) on 4 of C(111), with [01-10] along [10-1], in 21.9 Å² and 75 atoms; the film is strained by −2.5% and −2.5% in the plane and +5.5% along its normal", "values": {"electron_barrier_eV": 4.03, "hole_barrier_eV": 1.28, "shortest_distance_across_A": 2.36}, "standard_errors": {}, "definitions": {"electron_barrier_eV": "The substrate's conduction edge less the Fermi level.", "hole_barrier_eV": "The Fermi level less the substrate's valence edge.", "shortest_distance_across_A": "The shortest distance between an atom of the substrate and one of the film."}, "search": ["the learned potential PET-MAD, with D3's dispersion, relaxed 32 placings, and has a work of separation of 0.62 J/m² for this one", "C ends, before relaxing and in one cell of its face, in C, C at 0.5 Å, C at 2.1 Å, C at 2.6 Å", "Cd ends, before relaxing and in one cell of its face, in Cd, Cd at 2.8 Å"], "bonding": "shortest distance across 2.36 Å (Cd–C, the film's atom first); contacts within 1.17 times their covalent radii and 0.7 Å of both atoms' shortest: Cd–C 18.2 per nm² at 2.36–2.49 Å", "structure": {"cell_A": [[5.033, 0.0, 0.0], [-2.516, 4.359, 0.0], [0.0, 0.0, 40.96]], "symbols": "C C C C C C C C C C C C C C H C C C C C C C C C C C C C C H C C C C C C C C C C C C C C H C C C C C C C C C C C C C C H Cd Cd Cd Cd Cd Cd Cd Cd Cd Cd Cd Cd Cd Cd Cd", "substrate_atoms": 60, "positions_from_the_learned_potential_A": [[1.26, 0.73, 7.78], [0.0, 1.45, 8.26], [0.0, 1.45, 9.81], [-2.52, 4.36, 10.32], [0.0, 0.0, 11.86], [1.26, 0.73, 12.37], [1.26, 0.73, 13.91], [0.0, 1.45, 14.43], [0.0, 1.45, 15.97], [0.0, 0.0, 16.48], [-2.52, 4.36, 18.02], [1.26, 0.73, 18.52], [1.26, 0.73, 20.11], [-0.01, 1.45, 20.56], [1.26, 0.73, 6.68], [0.0, 2.91, 7.78], [-1.26, 3.63, 8.26], [-1.26, 3.63, 9.81], [-1.26, 2.18, 10.32], [-1.26, 2.18, 11.86], [-0.0, 2.91, 12.37], [-0.0, 2.91, 13.91], [-1.26, 3.63, 14.43], [-1.26, 3.63, 15.97], [-1.26, 2.18, 16.48], [3.77, 2.18, 18.02], [-0.0, 2.91, 18.52], [-0.01, 2.91, 20.11], [-1.26, 3.64, 20.57], [0.0, 2.91, 6.68], [3.78, 0.73, 7.78], [2.52, 1.45, 8.26], [2.52, 1.45, 9.81], [0.0, 4.36, 10.32], [2.52, -0.0, 11.86], [3.77, 0.73, 12.37], [3.77, 0.73, 13.91], [2.52, 1.45, 14.43], [2.52, 1.45, 15.97], [2.52, -0.0, 16.48], [-0.0, 4.36, 18.02], [3.77, 0.72, 18.52], [3.77, 0.72, 20.11], [2.52, 1.45, 20.56], [3.78, 0.73, 6.68], [2.52, 2.91, 7.78], [1.26, 3.63, 8.26], [1.26, 3.63, 9.81], [1.26, 2.18, 10.32], [1.26, 2.18, 11.86], [2.52, 2.91, 12.37], [2.52, 2.91, 13.91], [1.26, 3.63, 14.43], [1.26, 3.63, 15.97], [1.26, 2.18, 16.48], [1.26, 2.18, 18.02], [2.52, 2.91, 18.52], [2.52, 2.91, 20.12], [1.26, 3.62, 20.57], [2.52, 2.91, 6.68], [1.24, 2.93, 34.28], [2.07, 1.47, 31.35], [1.23, 2.93, 28.43], [2.09, 1.48, 25.44], [1.24, 2.94, 22.79], [1.24, 0.02, 34.28], [-0.44, 2.92, 31.35], [1.23, 0.02, 28.43], [-0.43, 2.93, 25.52], [1.25, 0.04, 22.76], [3.75, 1.47, 34.28], [4.59, 0.02, 31.35], [3.75, 1.48, 28.43], [4.6, 0.03, 25.52], [3.77, 1.5, 22.68]], "relaxed_positions_A": [[1.26, 0.73, 7.78], [0.0, 1.45, 8.26], [0.0, 1.45, 9.81], [-2.52, 4.36, 10.32], [0.0, 0.0, 11.86], [1.26, 0.73, 12.37], [1.26, 0.73, 13.91], [0.0, 1.45, 14.43], [0.0, 1.45, 15.97], [0.0, 0.0, 16.48], [-2.51, 4.36, 18.03], [1.26, 0.74, 18.53], [1.26, 0.73, 20.13], [-0.01, 1.45, 20.55], [1.26, 0.73, 6.68], [0.0, 2.91, 7.78], [-1.26, 3.63, 8.26], [-1.26, 3.63, 9.81], [-1.26, 2.18, 10.32], [-1.26, 2.18, 11.86], [0.0, 2.91, 12.37], [0.0, 2.91, 13.91], [-1.26, 3.63, 14.43], [-1.26, 3.63, 15.97], [-1.26, 2.18, 16.48], [3.77, 2.18, 18.03], [-0.01, 2.91, 18.53], [-0.0, 2.91, 20.13], [-1.26, 3.64, 20.57], [0.0, 2.91, 6.68], [3.78, 0.73, 7.78], [2.52, 1.45, 8.26], [2.52, 1.45, 9.81], [0.0, 4.36, 10.32], [2.52, 0.0, 11.86], [3.77, 0.73, 12.37], [3.77, 0.73, 13.91], [2.52, 1.45, 14.43], [2.52, 1.45, 15.97], [2.52, 0.0, 16.48], [0.0, 4.36, 18.03], [3.78, 0.73, 18.52], [3.78, 0.71, 20.11], [2.53, 1.45, 20.55], [3.78, 0.73, 6.68], [2.52, 2.91, 7.78], [1.26, 3.63, 8.26], [1.26, 3.63, 9.81], [1.26, 2.18, 10.32], [1.26, 2.18, 11.86], [2.52, 2.91, 12.37], [2.52, 2.91, 13.91], [1.26, 3.63, 14.43], [1.26, 3.63, 15.97], [1.26, 2.18, 16.48], [1.26, 2.19, 18.03], [2.52, 2.91, 18.53], [2.52, 2.91, 20.13], [1.26, 3.62, 20.57], [2.52, 2.91, 6.68], [1.27, 2.96, 34.29], [2.11, 1.51, 31.36], [1.27, 2.96, 28.44], [2.09, 1.46, 25.5], [1.25, 2.96, 22.84], [1.27, 0.06, 34.29], [-0.41, 2.96, 31.36], [1.27, 0.06, 28.44], [-0.43, 2.91, 25.6], [1.26, 0.04, 22.82], [3.79, 1.51, 34.29], [4.62, 0.05, 31.36], [3.78, 1.51, 28.44], [4.6, 0.01, 25.6], [3.77, 1.5, 22.7]], "largest_force_eV_per_A": 0.162}, "notes_on_the_results": {"known_limit": "Against measurements of liquid metals on crystals with a gap, this method's works of separation did worse than predicting no change. They are those of ideal, clean faces, and can be many times the measured ones, above all on diamond, SiC and nitrides. Our DFT code often warns that a k-mesh, which is shifted off Γ, lacks the crystal's symmetry. For 107 bulk crystals with that warning, the HSE06 gaps were within 0.1 eV of VASP's. Its effect on the slabs is untested. A slab of diamond, Si, Ge or a Si–Ge alloy has its far face, away from the interface, capped with hydrogen, which the counts of atoms include. ", "warnings": ["Alone, the slab of C has states deep in its gap, as a face that isn't fully reconstructed does. Its bare levels, the dipole and the work may therefore be far from a real surface's."]}, "run_times": ["structure search with the learned potential PET-MAD and D3 (75 atoms): 252 s on 16 vCPUs (AMD EPYC).", "r²SCAN+rVV10 potentials and edges of a bulk crystal in our DFT code (2 atoms): 7 s on 16 vCPUs (AMD EPYC).", "HSE06 band edges of a bulk crystal in our DFT code (2 atoms): 4 s on 16 vCPUs (AMD EPYC).", "r²SCAN+rVV10 relaxation of a slab in our DFT code, 3 runs (15 to 75 atoms): 21 to 562 s each on 16 vCPUs (AMD EPYC, Intel Xeon).", "r²SCAN+rVV10 single point of a slab in our DFT code, 3 runs (15 to 75 atoms): 20 to 92 s each on 16 vCPUs (AMD EPYC, Intel Xeon)."]}